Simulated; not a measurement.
{"series": "Paramagnetic pairs with Cu on a site of Zn in wurtzite ZnO, at the charge -1", "what_changes": "its partner (a small v is a vacancy)", "about": "These values are gathered from the members' own records, and the series may have further members that aren't given here. A pair of members is compared in the methods that have both. The methods disagree on it if two put it in opposite orders, each by more than any stated margin, and it's otherwise too close to tell if one is within that margin. Signs are counted likewise. A percentage is null where the mean size is within the margin. Agreement between methods doesn't show that they're right.", "quantities": [{"quantity": "the principal hyperfine coupling of ¹⁷O, for the shell and along the axis where it's largest in HSE06, in MHz", "methods_and_checks": ["These are calculated by DFT in VASP, in HSE06, a dielectric-dependent PBE0, r²SCAN and PBEsol, all at HSE06's static structure, with no spin–orbit coupling. Even in the hybrids, a small isotropic part can be off by tens of per cent or more for that reason, as each record's tests on radicals show. Each cell has one k-point. For the same spin density a coupling goes as 1/S. Against measured couplings, HSE06's median error in size was 7% for nuclei other than transition-metal guests' own, which passed our check, and 39% for those, which missed it: d³ and d⁵ ions were too small, and the d⁷ and d⁸ ions of Co, Ni and Cu too large."], "members": [{"member": "Li_Zn, S = 1/2", "note": "the PAW file's error in its metal's a is large", "HSE06": -72.9, "DD-PBE0": -74.2, "r²SCAN": -91.1, "PBEsol": -75.1}, {"member": "N_O, S = 1/2", "note": "the PAW file's error in its metal's a is large", "HSE06": -20.6, "DD-PBE0": -20.8, "r²SCAN": -24.2, "PBEsol": -21.4}, {"member": "Na_Zn, S = 1/2", "note": "the PAW file's error in its metal's a is large", "HSE06": -66.4, "DD-PBE0": -67.7, "r²SCAN": -83.3, "PBEsol": -69.4}, {"member": "v_Zn, S = 1", "note": "the PAW file's error in its metal's a is large", "HSE06": -76.1, "DD-PBE0": -73.4, "r²SCAN": -66.3, "PBEsol": -46.8}], "agreement": {"margin": 1.0, "all methods": {"on_each_member's_sign": {"agree": 4, "disagree": 0}, "on_each_pair's_order": {"agree": 4, "disagree": 2}}, "DD-PBE0 against HSE06": {"on_each_member's_sign": {"agree": 4, "disagree": 0}, "on_each_pair's_order": {"agree": 5, "disagree": 0, "too_close_to_tell": 1}, "mean_difference": -0.025, "mean_absolute_difference_as_percent_of_the_mean_size": 2.3, "mean_absolute_difference_in_changes_between_members_as_percent_of_their_mean_size": 7.6}, "r²SCAN against HSE06": {"on_each_member's_sign": {"agree": 4, "disagree": 0}, "on_each_pair's_order": {"agree": 4, "disagree": 2}, "mean_difference": -7.22, "mean_absolute_difference_as_percent_of_the_mean_size": 20.6, "mean_absolute_difference_in_changes_between_members_as_percent_of_their_mean_size": 56.2}, "PBEsol against HSE06": {"on_each_member's_sign": {"agree": 4, "disagree": 0}, "on_each_pair's_order": {"agree": 4, "disagree": 2}, "mean_difference": 5.83, "mean_absolute_difference_as_percent_of_the_mean_size": 15.0, "mean_absolute_difference_in_changes_between_members_as_percent_of_their_mean_size": 56.8}}}, {"quantity": "the principal hyperfine coupling of ⁶⁷Zn, for the shell and along the axis where it's largest in HSE06, in MHz", "methods_and_checks": ["These are calculated by DFT in VASP, in HSE06, a dielectric-dependent PBE0, r²SCAN and PBEsol, all at HSE06's static structure, with no spin–orbit coupling. Even in the hybrids, a small isotropic part can be off by tens of per cent or more for that reason, as each record's tests on radicals show. Each cell has one k-point. For the same spin density a coupling goes as 1/S. Against measured couplings, HSE06's median error in size was 7% for nuclei other than transition-metal guests' own, which passed our check, and 39% for those, which missed it: d³ and d⁵ ions were too small, and the d⁷ and d⁸ ions of Co, Ni and Cu too large."], "members": [{"member": "Li_Zn, S = 1/2", "note": "the PAW file's error in its metal's a is large. In PBEsol this coupling differs between the one k-point and a mesh by 14% of the larger.", "HSE06": -3.5, "DD-PBE0": -3.6, "r²SCAN": -5.95, "PBEsol": -7.63}, {"member": "N_O, S = 1/2", "note": "the PAW file's error in its metal's a is large", "HSE06": -7.03, "DD-PBE0": -6.97, "r²SCAN": -9.65, "PBEsol": -7.43}, {"member": "Na_Zn, S = 1/2", "note": "the PAW file's error in its metal's a is large", "HSE06": -3.0, "DD-PBE0": -3.08, "r²SCAN": -5.21, "PBEsol": -6.41}, {"member": "v_Zn, S = 1", "note": "the PAW file's error in its metal's a is large", "HSE06": -6.51, "DD-PBE0": -6.44, "r²SCAN": -7.11, "PBEsol": -6.11}], "agreement": {"margin": 1.0, "all methods": {"on_each_member's_sign": {"agree": 4, "disagree": 0}, "on_each_pair's_order": {"agree": 1, "disagree": 1, "too_close_to_tell": 4}}, "DD-PBE0 against HSE06": {"on_each_member's_sign": {"agree": 4, "disagree": 0}, "on_each_pair's_order": {"agree": 4, "disagree": 0, "too_close_to_tell": 2}, "mean_difference": -0.0125, "mean_absolute_difference_as_percent_of_the_mean_size": 1.5, "mean_absolute_difference_in_changes_between_members_as_percent_of_their_mean_size": 4.3}, "r²SCAN against HSE06": {"on_each_member's_sign": {"agree": 4, "disagree": 0}, "on_each_pair's_order": {"agree": 4, "disagree": 0, "too_close_to_tell": 2}, "mean_difference": -1.97, "mean_absolute_difference_as_percent_of_the_mean_size": 39.3, "mean_absolute_difference_in_changes_between_members_as_percent_of_their_mean_size": 41.7}, "PBEsol against HSE06": {"on_each_member's_sign": {"agree": 4, "disagree": 0}, "on_each_pair's_order": {"agree": 1, "disagree": 1, "too_close_to_tell": 4}, "mean_difference": -1.89, "mean_absolute_difference_as_percent_of_the_mean_size": 41.6, "mean_absolute_difference_in_changes_between_members_as_percent_of_their_mean_size": 109.9}}}]}